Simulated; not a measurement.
{"property": "local vibrational modes of a defect", "host": "germanium", "formula": "Ge", "defect": "N on a site of Ge paired with a vacancy of Ge", "symbol": "N_Ge–v_Ge", "charge": "-1", "method": "Plane-wave PAW DFT in VASP 6.6.1, in the meta-GGA r²SCAN, was to relax the defect in a supercell, of 64 sites with a 2×2×2 k-mesh, and find its modes by finite displacements. The form and spin that it starts from were the lowest at this charge in HSE06, in a search of many sites, shapes and spins in our DFT code, on an earlier build, in which this charge is stable for some Fermi levels. That leaves out states whose carrier spreads into the host's bands. Such a search misses a lower form in about 4% of cases.", "no_result_in_r²SCAN_in_that_cell": "Its highest filled level and its lowest empty one nearly coincide. So it has no wavenumbers here, which doesn't show that the real defect lacks local modes.", "run_times": ["r²SCAN relaxation, force constants and local modes, in VASP, with no result: 2,558 s on 32 vCPUs (AMD EPYC)."]}